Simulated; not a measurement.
{"formula": "PtAuF6", "space_group": "P-1", "property": "band gap", "method": {"name": "HSE06, without phonons or spin–orbit coupling, but for the values that name the coupling", "program": "dft", "known_error": "We have no test on such magnets, and in our tests on 44 magnetic insulators of 3d metals HSE06 missed the measured gap by 0.7 eV on average."}, "notes": ["The least direct gap is taken within one spin.", "HSE06's band edges were sought on its k-mesh, at points where the ground state's bands lie at or near their edges, and where its own levels pointed to a narrower gap. So a place that symmetry doesn't fix is usually taken from those bands, and is only rough.", "That is with the moments along c, and is only an estimate, since a magnet's band edges may be other states in the two methods.", "Coordinates of k are in the reciprocal axes of the conventional cell.", "The remaining notes are on the crystal's structure and ground state.", "r²SCAN can choose the wrong magnetic order, or give one to a crystal that really has none."], "caution": "The crystal's structure or ground state is in some doubt; see the notes after the results.", "values": {"band_gap_eV": 2.47, "gap_type": "between opposite spins", "valence_top_at": "near k = (0.19, 0.15, −0.41)", "conduction_bottom_at": "near k = (−0.29, 0.17, 0.07)", "least_direct_gap_eV": 2.75, "least_direct_gap_at": "near k = (0.21, 0.2, 0.5)", "band_gap_with_spin_orbit_eV": 2.39, "sizes_of_the_largest_moments_within_atomic_spheres_μB": {"Au": 0.62}}, "structure": {"cell": {"a": 5.011, "b": 5.07, "c": 10.28, "alpha": 79.25, "beta": 79.75, "gamma": 61.1}, "sites": [["Pt", "2i", 0.163, 0.3064, 0.2494], ["Au", "1a", 0, 0, 0], ["Au", "1h", 0.5, 0.5, 0.5], ["F", "2i", 0.1183, 0.6509, 0.8711], ["F", "2i", 0.105, 0.9856, 0.358], ["F", "2i", 0.1724, 0.4081, 0.6345], ["F", "2i", 0.2374, 0.6353, 0.1404], ["F", "2i", 0.4581, 0.2441, 0.3679], ["F", "2i", 0.5139, 0.9655, 0.8637]], "relaxed_in": "r²SCAN", "starting_structure": "a guess, made by putting other elements into another crystal's structure, and relaxing or resizing it with learned potentials"}, "ground_state": {"method": "r²SCAN", "program": "dft", "energy_above_hull_meV_per_atom": 0, "band_gap_eV": 0.97, "band_gap_with_spin_orbit_eV": 0.88, "magnetic_order": "ferromagnetic", "kind_of_order_is_decided_in_this_method": false}, "notes_on_the_results": {"notes": ["The valence top is in the majority spin, and the conduction bottom in the other.", "The gap with spin–orbit coupling is HSE06's, less the 0.08 eV that the coupling takes from the gap in r²SCAN on this structure.", "The remaining notes are on the crystal's structure and ground state.", "The magnetic order is undecided, since the lowest states are too close to rank with confidence.", "The gap depends on the order: in r²SCAN and on the same k-points, another state, with opposed spins and no net moment, has a gap that is 0.06 eV wider."]}, "run_times": {"this_property": ["HSE06 single point with band energies (16 atoms, 32 k-points, bands at 8 k-points, spin-polarised): 67 s on 16 vCPUs (AMD EPYC)."]}}